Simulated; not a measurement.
{"series": "Single impacts of Kr at 25 eV on Si₀.₅Ge₀.₅(100)-(2×1), with one Cl on each dimer atom, along the normal", "what_changes": "the aim", "about": "These values are gathered from the members' own records, and the series may have further members that aren't given here. A pair of members is compared in the methods that have both. The methods disagree on it if two put it in opposite orders, each by more than any stated margin, and it's otherwise too close to tell if one is within that margin. Signs are counted likewise. A percentage is null where the mean size is within the margin. Agreement between methods doesn't show that they're right.", "quantities": [{"quantity": "the share of its energy that the projectile takes away, in %", "methods_and_checks": ["Each value is from one trajectory of a neutral atom into a slab at rest, by Born–Oppenheimer dynamics in VASP in the functional that is named. It hasn't been checked against measurements. The periodic cells are small, which can change what leaves and the damage. Such cells were tested against much larger ones with Ar, on a learned potential. Where either cell lost an atom off its top, both lost as many in about 70%. The counts of broken bonds differed by 28% of their mean. Bonds are judged by distance."], "members": [{"member": "a point 0.1 Å from the highest Si atom", "note": "In r²SCAN: The Kr is reflected, and keeps 1.10 eV (4.4% of its energy). Nothing else leaves within 546 fs. Once relaxed, atoms of the slab that have moved by over 1 Å: 1 Ge and 1 Cl (the deepest began 4.2 Å beneath the host's top). The furthest move is 9.02 Å. Bonds between its remaining atoms that are broken: 1 Si–Cl and 1 Ge–Si. New ones: 1 Si–Cl and 1 Ge–Cl (2.14 to 2.24 Å). Its own record lists a doubt.", "r²SCAN": 4.4}, {"member": "point 1 of an evenly scattered sequence", "note": "In r²SCAN: The Kr is reflected, and keeps 0.99 eV (4.0% of its energy). Nothing else leaves within 583 fs. Once relaxed, atoms of the slab that have moved by over 1 Å: 1 Ge, 1 Si and 2 Cl (the deepest began 4.1 Å beneath the host's top). The furthest move is 4.16 Å. Bonds between its remaining atoms that are broken: 5 Ge–Si, 2 Ge–Ge and 1 Ge–Cl. New ones: 4 Ge–Si, 3 Ge–Ge and 1 Si–Cl (2.06 to 2.81 Å). Its own record lists a doubt.", "r²SCAN": 4.0, "PBEsol": 6.1, "RPBE": 5.9}]}, {"quantity": "the projectile's greatest depth beneath the host's highest atom, in Å", "methods_and_checks": ["Each value is from one trajectory of a neutral atom into a slab at rest, by Born–Oppenheimer dynamics in VASP in the functional that is named. It hasn't been checked against measurements."], "members": [{"member": "a point 0.1 Å from the highest Si atom", "note": "Its own record lists a doubt.", "r²SCAN": -0.58}, {"member": "point 1 of an evenly scattered sequence", "note": "Its own record lists a doubt.", "r²SCAN": -2.49, "PBEsol": -1.7, "RPBE": -2.52}]}, {"quantity": "the greatest kinetic energy of any of the slab's atoms, in eV", "methods_and_checks": ["Each value is from one trajectory of a neutral atom into a slab at rest, by Born–Oppenheimer dynamics in VASP in the functional that is named. It hasn't been checked against measurements."], "members": [{"member": "a point 0.1 Å from the highest Si atom", "note": "Its own record lists a doubt.", "r²SCAN": 13.83}, {"member": "point 1 of an evenly scattered sequence", "note": "Its own record lists a doubt.", "r²SCAN": 13.95, "PBEsol": 14.08, "RPBE": 14.13}]}, {"quantity": "the potential energy at the step with the greatest force on the projectile, in eV", "methods_and_checks": ["Single points in VASP on structures from one r²SCAN trajectory for each member, counted from the slab at rest and the projectile far away. All the methods share those structures, and what an impact leaves is partly chance, so their agreement doesn't make a jump between members a trend. No such energy has been checked against a measurement."], "members": [{"member": "a point 0.1 Å from the highest Si atom", "note": "Its own record lists a doubt.", "r²SCAN": 8.33, "r²SCAN+rVV10": 8.21, "PBEsol": 7.74, "RPBE": 8.53}, {"member": "point 1 of an evenly scattered sequence", "note": "Its own record lists a doubt.", "r²SCAN": 9.25, "r²SCAN+rVV10": 9.13, "PBEsol": 8.59, "RPBE": 9.44}], "agreement": {"margin": 0.2, "all methods": {"on_each_member's_sign": {"agree": 2, "disagree": 0}, "on_each_pair's_order": {"agree": 1, "disagree": 0}}, "r²SCAN+rVV10 against r²SCAN": {"on_each_member's_sign": {"agree": 2, "disagree": 0}, "on_each_pair's_order": {"agree": 1, "disagree": 0}, "mean_difference": -0.12, "mean_absolute_difference_as_percent_of_the_mean_size": 1.4, "mean_absolute_difference_in_changes_between_members_as_percent_of_their_mean_size": 0.0}, "PBEsol against r²SCAN": {"on_each_member's_sign": {"agree": 2, "disagree": 0}, "on_each_pair's_order": {"agree": 1, "disagree": 0}, "mean_difference": -0.625, "mean_absolute_difference_as_percent_of_the_mean_size": 7.1, "mean_absolute_difference_in_changes_between_members_as_percent_of_their_mean_size": 7.6}, "RPBE against r²SCAN": {"on_each_member's_sign": {"agree": 2, "disagree": 0}, "on_each_pair's_order": {"agree": 1, "disagree": 0}, "mean_difference": 0.195, "mean_absolute_difference_as_percent_of_the_mean_size": 2.2, "mean_absolute_difference_in_changes_between_members_as_percent_of_their_mean_size": 1.1}}}, {"quantity": "the lasting energy of the relaxed slab and of all that left it, in eV", "methods_and_checks": ["Single points in VASP on structures from one r²SCAN trajectory for each member, counted from the slab at rest and the projectile far away. All the methods share those structures, and what an impact leaves is partly chance, so their agreement doesn't make a jump between members a trend. No such energy has been checked against a measurement. The periodic cells are small, which can change what leaves and the damage. Such cells were tested against much larger ones with Ar, on a learned potential. Where either cell lost an atom off its top, both lost as many in about 70%. The counts of broken bonds differed by 28% of their mean. Bonds are judged by distance."], "members": [{"member": "a point 0.1 Å from the highest Si atom", "note": "One k-point couples the damage to its periodic images, so each method's value includes +0.24 eV, by which a shifted 2×2 mesh changes r²SCAN's on the same structures. Its own record lists a doubt."}, {"member": "point 1 of an evenly scattered sequence", "note": "One k-point couples the damage to its periodic images, so each method's value includes +0.38 eV, by which a shifted 2×2 mesh changes r²SCAN's on the same structures. Its own record lists a doubt.", "r²SCAN": 5.53, "r²SCAN+rVV10": 5.41, "PBEsol": 4.56, "RPBE": 5.12}]}]}